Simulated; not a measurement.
{"formula": "Sr2Rh3Pt", "space_group": "R-3m", "property": "magnetic ground state among collinear orders", "method": {"name": "r²SCAN", "program": "dft", "known_error": "On metals with no moment on V to Ni or in an f shell in our tests, it told rightly whether a magnet has a net moment or is an antiferromagnet in 4 of 7, gave moments to 7 of 18 that have no magnetic order, and made weak magnets' moments several times too large. Its competing phases and elements may have used one too. Put on one zero, their energies agreed within 0.13 meV per atom in nine of ten, but about one magnetic run in fifty ended in another state."}, "notes": ["The moments are spins alone, and a site's is that within a sphere whose radius is about 0.4 of its atom's shortest bond.", "The values leave out spin–orbit coupling."], "caution": "Some of these results are doubtful; see the notes after them.", "values": {"magnetic_order": "ferromagnetic", "kind_of_order_is_decided_in_this_method": false, "net_moment_μB_per_formula_unit": 0.18, "magnetisation_T": 0.018, "site_moments_μB": {"Rh": 0.07}, "spin_polarisation_at_fermi_level_percent": -22, "list_of_orders": [{"order": "parallel spins (0.2 μB on Rh)", "energy_meV_per_magnetic_atom": 0}, {"order": "no moments", "energy_meV_per_magnetic_atom": 1.8}, {"order": "spins opposed in all of the Rh–Rh pairs at 4.77 Å", "energy_meV_per_magnetic_atom": 2.4}]}, "structure": {"cell": {"a": 5.437, "c": 13.454}, "sites": [["Sr", "6c", 0, 0, 0.3755], ["Rh", "9d", 0.5, 0, 0.5], ["Pt", "3a", 0, 0, 0]], "relaxed_in": "r²SCAN", "starting_structure": "a guess, made by putting other elements into another crystal's structure, and relaxing or resizing it with learned potentials"}, "ground_state": {"method": "r²SCAN", "program": "dft", "energy_above_hull_meV_per_atom": 0}, "notes_on_the_results": {"notes": ["By their coarse meshes of k-points, the list's energies can be several meV off.", "The polarisation is averaged over about 0.1 eV, and is negative since it favours the minority spin.", "The magnetic order is undecided, since the lowest states are too close to rank with confidence. The values are for one of them. DFT often gives a metal weak moments that the real one lacks, so this one's may not be real.", "No state is clearly lower than this one, of those found from seven collinear starts. The list's distances and energies, per Rh, are from rougher runs with fewer k-points, on the structure relaxed from parallel spins. With the two compared states relaxed and with the full k-points, the best other state lies 0.1 meV per Rh lower. That is so slight that parallel spins are shown by convention.", "Its states at the Fermi level have no value with spin–orbit coupling, since the ground state and the further runs with it and without it don't all have the same net moment, which may or may not be the coupling's doing."]}}